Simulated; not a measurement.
{"formula": "TiTe2", "space_group": "P-3m1", "property": "orbital make-up of the electronic states", "method": {"name": "r²SCAN+rVV10, with Löwdin's projections of the states", "program": "our DFT code", "known_error": "In our tests on 61 crystals, our DFT code and VASP agreed within 0.05 eV on a centre and 1 point on a share nine times in ten, but another choice of orbitals often changes a share by 10 to 60% of itself, and typically moves a centre by 0.1 eV, or by 0.3 for an early metal's d and 0.7 for a metal's p."}, "notes": ["Our DFT code projects the states on free atoms' orbitals, made orthogonal by Löwdin's method, and our own script averages over energy, so counts and shares are approximate.", "A shell's centre is the mean energy of the middle 80% of its filled states, over all its element's atoms, and its marks are the means around their 10% and 90% points. Its count includes its share of the bonds, so a formally empty shell has one too.", "Energies are from the Fermi level, and states are counted down to −17 eV. A shell may have gaps between its marks, so its centre is a mean and needn't be a level. Weight in a distant band can pull a mark far out, and the centre too.", "Densities of states are of both spins, and are converged to about 5%, except beside narrow peaks and in dips. Those at the Fermi level are averaged over about 0.1 eV, so beside a steep edge they take in its tail.", "The rest of the states lies in shells that aren't named, such as most elements' outer s, or in no orbital, as between the atoms. Most metals' empty p shells aren't projected on, so their neighbours' counts and shares take in part of that weight.", "These states are calculated without spin–orbit coupling, which would split Te 5p."], "caution": "The crystal's structure or ground state is in some doubt; see the notes after the results.", "structure": {"cell": {"a": 3.78, "c": 6.622}, "sites": [["Ti", "1a", 0, 0, 0], ["Te", "2d", "1/3", "2/3", 0.2565]], "relaxed_in": "r²SCAN+rVV10", "starting_structure": "a guess, made by putting other elements into another crystal's structure, and relaxing or resizing it with learned potentials"}, "values": {"filled_shells": {"Ti 3d": {"electrons_per_atom": 2.8, "centre_eV": -2.39, "lower_mark_eV": -5.8, "upper_mark_eV": -0.8}, "Te 5s": {"electrons_per_atom": 1.8, "centre_eV": -11.24, "lower_mark_eV": -12.1, "upper_mark_eV": -8.6}, "Te 5p": {"electrons_per_atom": 4.4, "centre_eV": -2.85, "lower_mark_eV": -4.7, "upper_mark_eV": -1.2}}, "states_at_the_fermi_level_per_eV_per_atom": 0.42, "mean_states_per_eV_per_atom_in_ranges_from_the_fermi_level": {"−1.5 to 0 eV": 0.45, "−0.3 to 0 eV": 0.26, "0 to 0.3 eV": 0.59, "0 to 1.5 eV": 1.18}, "shares_at_the_fermi_level_percent": {"Ti 3d": 71, "Te 5p": 25, "Te 5s": 1, "the rest": 4}, "states_at_the_fermi_level_per_eV_per_atom_of_its_element": {"Ti 3d": 0.88, "Te 5s": 0.007, "Te 5p": 0.15}}, "ground_state": {"method": "r²SCAN+rVV10", "program": "our DFT code", "energy_above_hull_meV_per_atom": 0, "magnetic_order": "none"}, "notes_on_the_results": {"notes": ["Within 1.5 eV of the Fermi level the density of states, per eV and atom and averaged over about 0.1 eV, is highest (2.76) at +1.20 eV. Within 1.5 eV of the Fermi level it is lowest (0.21) at −0.30 eV.", "The remaining notes are on the crystal's structure and ground state.", "The crystal's relaxation began in space group P-3m1 with 9 atoms in the primitive cell, and ended within 0.03 Å of a smaller cell in that group.", "Only estimates put some other structures of this formula higher, so one may still be lower. They rest on stored DFT results in our DFT code's r²SCAN, shifted by a fit to the scale of our DFT code's r²SCAN+rVV10. Only the shift depends on structures that a learned potential relaxed."]}, "run_times": {"this_property": ["Our DFT code, r²SCAN+rVV10 single point with density of states (3 atoms, 726 k-points, 4,000-point k-mesh for the density of states): 20 s on 4 vCPUs (AMD EPYC)."]}}